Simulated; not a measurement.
{"series": "Thermal ALD from Co(tmeda)Cl2 and SiH2Cl2", "what_changes": "the film or its face", "about": "These values are gathered from the members' own records, and the series may have further members that aren't given here. A pair of members is compared in the methods that have both. The methods disagree on it if two put it in opposite orders, each by more than any stated margin, and it's otherwise too close to tell if one is within that margin. Signs are counted likewise. A percentage is null where the mean size is within the margin. Agreement between methods doesn't show that they're right.", "quantities": [{"quantity": "the lowest temperature at which the film grows, limited or not, in K", "methods_and_checks": ["Our own mean-field simulations of thermal ALD on one face of the film, every 25 °C from 50 to 650 °C, with rate constants from plane-wave DFT: rev-vdW-DF2's structures and vibrations, and each functional's single points. Doses are 10 Pa of the precursor for 2 s and 100 Pa of each co-reactant for 10 s. optB88-vdW is close kin to rev-vdW-DF2, and RPBE has no dispersion, which can give a molecule a false barrier to landing. The model has only the film's own surface and buries free carbon only where a quantity says so, so it can miss the decomposition that ends a real window. It assumes that by-products never return, so that an uphill cycle can run, that a dose of Si or B limits itself, and that just one layer of a compound film can react in a cycle, and mixes freely. It also assumes that H and a co-reactant's own species don't crowd the precursor's, though in DFT's layers they do. Many windows rest on that, so a note gives rev-vdW-DF2's value with shared crowding where it differs. Each cycle has its own list of steps, whose choice can change a carbon-bearing precursor's growth hundreds of times, and decide whether there is any. A full layer can jam, since a step's products need their whole size in it, which can give a false lack of growth. Growth counts as the film's where it's near its composition, the precursor doesn't go on depositing with its residues, and no one foreign solid stays favoured, with over one atom a nm² of its foreign elements on the face, through all the doses (in unlimited growth, the precursor's) of the last cycle, or of most of the last ones where they swing. One usually is after some dose, so a real film may be impure. Growth doesn't count as self-limited where a longer dose of the precursor, or of a co-reactant with Al or Zn, was found to raise the deposit steeply, to several layers. All four functionals put every checked deposition from a halide, a carbonyl or RuO4 too far uphill, by about half of its enthalpy's mean size, so a lack of growth, or etching, may be false even where they agree. This model missed our pass mark against published processes (70% of each outcome right, and temperatures within 50 K, better than guessing their median and 75% in order). So did an earlier version, whose cases guided its changes. It ran at its own doses, on flat faces, and is fitted to no case, but wasn't built blind to any. Growth counted, self-limited or not, at any temperature that the paper tried, unless one foreign solid stayed favoured. The figures are rev-vdW-DF2's. Its new cases are too few for a pass. Of 6 processes that grew the metal, it grew it in 3, but all of those are just old cases with one more dose. In 6 that grew an oxide or a nitride, it grew no metal, but nothing else either. For 7 precursors, its temperatures of decomposition were a mean 219 K from the published ones (42% of the absolute temperature; +162 K with its sign), or 120 K (23%; +40 K) if their carbon can become graphite, against 85 K for guessing their median. Many of the published ones are only upper bounds, and one is disputed. On the old cases, which are no test of the changes, it grew the metal in 19 of the 24 that did (RPBE in 4, and rev-vdW-DF2 in 2 if every adsorbate crowds every other), and wrongly in 3 of the 11 that didn't. It was off by 78 K (16%; +58 K) in 18 lowest reported temperatures of growth, against 47 K for guessing, and by 267 K (50%; +255 K) in 8 of decomposition, or 126 K (24%; +37 K) with graphite, against 86 K. Temperatures outside 50 to 650 °C count as those ends, and without graphite 9 of the 15 precursors didn't decompose below 650 °C. Most of the processes that grew the metal burn the ligands of Ru, Rh or Ir, and none confirms the model's growth from a chloride, or of a silicide or an aluminide. The model also missed our pass mark on published processes for Co, Cu, Ni, Pt, W and four nitrides, with no silicide or aluminide among them. They were listed beforehand, but the model was then changed after runs on closely related cycles, and a few weren't calculated. In rev-vdW-DF2 it grew the metal in 13 of 15 that did (7 if every adsorbate crowds every other, and 4 in RPBE), though two of those were only a Cu precursor's own decomposition. The count stayed at 13 until more of nitrogen's steps were added, which made it 14, but that came after these results had been seen, so the gain is no test. It grew the metal in just 2 of 12 more that had been set aside as poorer tests. It grew a conducting nitride in 2 of 10 that did, and only from 450 °C. Of 28 that gave an oxide, another nitride or nothing, it wrongly grew the conductor in 11 (4 with that crowding), and nothing in 14. With O₂ or O₃ as the only co-reactant, all 12 processes of Co, Cu, Ni and W really gave oxides, but it gave the metal in 7. It was off by a mean 122 K (23% of the absolute temperature; +89 K with its sign) in 11 lowest reported temperatures of growth, most of all on the nitrides, against 79 K for guessing their median. In 11 temperatures of decomposition, many only bounds and none on Cu or Ni, it was off by 264 K (51%; +264 K), or 135 K (26%; +84 K) with graphite, against 66 K. Those figures count as 650 °C the 2 that didn't grow below that, and the 7 that didn't decompose (1 with graphite)."], "members": [{"member": "CoSi(100)", "note": "None up to 923 K in rev-vdW-DF2, r²SCAN+rVV10, optB88-vdW and RPBE. Any metal from the precursor by itself grows at this compound face's rates, though it would soon cover the face, so such growth may be false. As the precursor lands, a ligand already lets go of much of its hold on the metal, so its binding includes that, and its first barriers aren't those of the whole molecule. Whether a search finds such a form is partly chance, and can make similar precursors' binding differ by over 2 eV. The precursor's carbon has no sink in the model's main runs, so any that stays shuts the face, and limits the growth by assumption. A lack of deposition by the precursor alone, or a window's upper end, is therefore no sign that it's stable. In the other limit, if its carbon can also become graphite with no barrier, which may be too easy, the precursor alone first goes on depositing at 525 °C in rev-vdW-DF2. Only bare C atoms and chains become graphite, so any other fragments can jam the face, and delay that by over 100 K. In rev-vdW-DF2 at 250 to 400 °C a dose converts or removes nearly all of the main solid in the one layer within reach, so with a deeper reach it might go on."}, {"member": "CoSi₂(110)", "note": "None up to 923 K in r²SCAN+rVV10 and RPBE. How much of it would form wasn't calculated. Any metal from the precursor by itself grows at this compound face's rates, though it would soon cover the face, so such growth may be false. The precursor's carbon has no sink in the model's main runs, so any that stays shuts the face, and limits the growth by assumption. A lack of deposition by the precursor alone, or a window's upper end, is therefore no sign that it's stable. In the other limit, if its carbon can also become graphite with no barrier, which may be too easy, the precursor alone first goes on depositing at 400 °C in rev-vdW-DF2. Only bare C atoms and chains become graphite, so any other fragments can jam the face, and delay that by over 100 K. Growth counts as self-limited at 600 to 650 °C in optB88-vdW, though it's unlimited at a lower temperature. Only thresholds tell the two apart, so it may still rise in step with the dose. Near or below the simulated amounts of SiCl*, DFT's layers rebuild the face or react, so their saturation is unsure, and a real face may go on reacting."}, {"member": "CoSi₂(111)", "note": "None up to 923 K in RPBE. With shared crowding, none. Any metal from the precursor by itself grows at this compound face's rates, though it would soon cover the face, so such growth may be false. As the precursor lands, a ligand already lets go of much of its hold on the metal, so its binding includes that, and its first barriers aren't those of the whole molecule. Whether a search finds such a form is partly chance, and can make similar precursors' binding differ by over 2 eV. The precursor's carbon has no sink in the model's main runs, so any that stays shuts the face, and limits the growth by assumption. A lack of deposition by the precursor alone, or a window's upper end, is therefore no sign that it's stable. In the other limit, if its carbon can also become graphite with no barrier, which may be too easy, the precursor alone first goes on depositing at 450 °C in rev-vdW-DF2. Only bare C atoms and chains become graphite, so any other fragments can jam the face, and delay that by over 100 K. In rev-vdW-DF2 at 350 to 400 °C a dose converts or removes nearly all of the main solid in the one layer within reach, so with a deeper reach it might go on. Near or below the simulated amounts of Cl*, DFT's layers rebuild the face or react, so their saturation is unsure, and a real face may go on reacting.", "rev-vdW-DF2": 623.0, "r²SCAN+rVV10": 773.0, "optB88-vdW": 623.0}]}, {"quantity": "the lowest temperature at which the precursor by itself goes on depositing its metal, or a carbide, nitride, oxide or phosphide of it, in K", "methods_and_checks": ["Our own mean-field simulations of thermal ALD on one face of the film, every 25 °C from 50 to 650 °C, with rate constants from plane-wave DFT: rev-vdW-DF2's structures and vibrations, and each functional's single points. Doses are 10 Pa of the precursor for 2 s and 100 Pa of each co-reactant for 10 s. optB88-vdW is close kin to rev-vdW-DF2, and RPBE has no dispersion, which can give a molecule a false barrier to landing. The model has only the film's own surface and buries free carbon only where a quantity says so, so it can miss the decomposition that ends a real window. It assumes that by-products never return, so that an uphill cycle can run, that a dose of Si or B limits itself, and that just one layer of a compound film can react in a cycle, and mixes freely. It also assumes that H and a co-reactant's own species don't crowd the precursor's, though in DFT's layers they do. Many windows rest on that, so a note gives rev-vdW-DF2's value with shared crowding where it differs. Each cycle has its own list of steps, whose choice can change a carbon-bearing precursor's growth hundreds of times, and decide whether there is any. A full layer can jam, since a step's products need their whole size in it, which can give a false lack of growth. Growth counts as the film's where it's near its composition, the precursor doesn't go on depositing with its residues, and no one foreign solid stays favoured, with over one atom a nm² of its foreign elements on the face, through all the doses (in unlimited growth, the precursor's) of the last cycle, or of most of the last ones where they swing. One usually is after some dose, so a real film may be impure. Growth doesn't count as self-limited where a longer dose of the precursor, or of a co-reactant with Al or Zn, was found to raise the deposit steeply, to several layers. All four functionals put every checked deposition from a halide, a carbonyl or RuO4 too far uphill, by about half of its enthalpy's mean size, so a lack of growth, or etching, may be false even where they agree. This model missed our pass mark against published processes (70% of each outcome right, and temperatures within 50 K, better than guessing their median and 75% in order). So did an earlier version, whose cases guided its changes. It ran at its own doses, on flat faces, and is fitted to no case, but wasn't built blind to any. Growth counted, self-limited or not, at any temperature that the paper tried, unless one foreign solid stayed favoured. The figures are rev-vdW-DF2's. Its new cases are too few for a pass. Of 6 processes that grew the metal, it grew it in 3, but all of those are just old cases with one more dose. In 6 that grew an oxide or a nitride, it grew no metal, but nothing else either. For 7 precursors, its temperatures of decomposition were a mean 219 K from the published ones (42% of the absolute temperature; +162 K with its sign), or 120 K (23%; +40 K) if their carbon can become graphite, against 85 K for guessing their median. Many of the published ones are only upper bounds, and one is disputed. On the old cases, which are no test of the changes, it grew the metal in 19 of the 24 that did (RPBE in 4, and rev-vdW-DF2 in 2 if every adsorbate crowds every other), and wrongly in 3 of the 11 that didn't. It was off by 78 K (16%; +58 K) in 18 lowest reported temperatures of growth, against 47 K for guessing, and by 267 K (50%; +255 K) in 8 of decomposition, or 126 K (24%; +37 K) with graphite, against 86 K. Temperatures outside 50 to 650 °C count as those ends, and without graphite 9 of the 15 precursors didn't decompose below 650 °C. Most of the processes that grew the metal burn the ligands of Ru, Rh or Ir, and none confirms the model's growth from a chloride, or of a silicide or an aluminide. The model also missed our pass mark on published processes for Co, Cu, Ni, Pt, W and four nitrides, with no silicide or aluminide among them. They were listed beforehand, but the model was then changed after runs on closely related cycles, and a few weren't calculated. In rev-vdW-DF2 it grew the metal in 13 of 15 that did (7 if every adsorbate crowds every other, and 4 in RPBE), though two of those were only a Cu precursor's own decomposition. The count stayed at 13 until more of nitrogen's steps were added, which made it 14, but that came after these results had been seen, so the gain is no test. It grew the metal in just 2 of 12 more that had been set aside as poorer tests. It grew a conducting nitride in 2 of 10 that did, and only from 450 °C. Of 28 that gave an oxide, another nitride or nothing, it wrongly grew the conductor in 11 (4 with that crowding), and nothing in 14. With O₂ or O₃ as the only co-reactant, all 12 processes of Co, Cu, Ni and W really gave oxides, but it gave the metal in 7. It was off by a mean 122 K (23% of the absolute temperature; +89 K with its sign) in 11 lowest reported temperatures of growth, most of all on the nitrides, against 79 K for guessing their median. In 11 temperatures of decomposition, many only bounds and none on Cu or Ni, it was off by 264 K (51%; +264 K), or 135 K (26%; +84 K) with graphite, against 66 K. Those figures count as 650 °C the 2 that didn't grow below that, and the 7 that didn't decompose (1 with graphite)."], "members": [{"member": "CoSi(100)", "note": "No temperature can be given in r²SCAN+rVV10 and RPBE. Any metal from the precursor by itself grows at this compound face's rates, though it would soon cover the face, so such growth may be false. As the precursor lands, a ligand already lets go of much of its hold on the metal, so its binding includes that, and its first barriers aren't those of the whole molecule. Whether a search finds such a form is partly chance, and can make similar precursors' binding differ by over 2 eV. The precursor's carbon has no sink in the model's main runs, so any that stays shuts the face, and limits the growth by assumption. A lack of deposition by the precursor alone, or a window's upper end, is therefore no sign that it's stable. In the other limit, if its carbon can also become graphite with no barrier, which may be too easy, the precursor alone first goes on depositing at 525 °C in rev-vdW-DF2. Only bare C atoms and chains become graphite, so any other fragments can jam the face, and delay that by over 100 K.", "optB88-vdW": 823.0}, {"member": "CoSi₂(110)", "note": "No temperature can be given in r²SCAN+rVV10 and RPBE. Any metal from the precursor by itself grows at this compound face's rates, though it would soon cover the face, so such growth may be false. The precursor's carbon has no sink in the model's main runs, so any that stays shuts the face, and limits the growth by assumption. A lack of deposition by the precursor alone, or a window's upper end, is therefore no sign that it's stable. In the other limit, if its carbon can also become graphite with no barrier, which may be too easy, the precursor alone first goes on depositing at 400 °C in rev-vdW-DF2. Only bare C atoms and chains become graphite, so any other fragments can jam the face, and delay that by over 100 K.", "rev-vdW-DF2": 673.0}, {"member": "CoSi₂(111)", "note": "No temperature can be given in rev-vdW-DF2, optB88-vdW and RPBE. With shared crowding, 773 K. Any metal from the precursor by itself grows at this compound face's rates, though it would soon cover the face, so such growth may be false. As the precursor lands, a ligand already lets go of much of its hold on the metal, so its binding includes that, and its first barriers aren't those of the whole molecule. Whether a search finds such a form is partly chance, and can make similar precursors' binding differ by over 2 eV. The precursor's carbon has no sink in the model's main runs, so any that stays shuts the face, and limits the growth by assumption. A lack of deposition by the precursor alone, or a window's upper end, is therefore no sign that it's stable. In the other limit, if its carbon can also become graphite with no barrier, which may be too easy, the precursor alone first goes on depositing at 450 °C in rev-vdW-DF2. Only bare C atoms and chains become graphite, so any other fragments can jam the face, and delay that by over 100 K. Near or below the simulated amounts of Cl*, DFT's layers rebuild the face or react, so their saturation is unsure, and a real face may go on reacting.", "r²SCAN+rVV10": 748.0}]}, {"quantity": "the lowest temperature at which one dose of the precursor by itself leaves a C atom a nm² in broken ligands, in K", "methods_and_checks": ["Our own mean-field simulations of thermal ALD on one face of the film, every 25 °C from 50 to 650 °C, with rate constants from plane-wave DFT: rev-vdW-DF2's structures and vibrations, and each functional's single points. Doses are 10 Pa of the precursor for 2 s and 100 Pa of each co-reactant for 10 s. optB88-vdW is close kin to rev-vdW-DF2, and RPBE has no dispersion, which can give a molecule a false barrier to landing. The model has only the film's own surface and buries free carbon only where a quantity says so, so it can miss the decomposition that ends a real window. It assumes that by-products never return, so that an uphill cycle can run, that a dose of Si or B limits itself, and that just one layer of a compound film can react in a cycle, and mixes freely. It also assumes that H and a co-reactant's own species don't crowd the precursor's, though in DFT's layers they do. Many windows rest on that, so a note gives rev-vdW-DF2's value with shared crowding where it differs. Each cycle has its own list of steps, whose choice can change a carbon-bearing precursor's growth hundreds of times, and decide whether there is any. A full layer can jam, since a step's products need their whole size in it, which can give a false lack of growth. Growth counts as the film's where it's near its composition, the precursor doesn't go on depositing with its residues, and no one foreign solid stays favoured, with over one atom a nm² of its foreign elements on the face, through all the doses (in unlimited growth, the precursor's) of the last cycle, or of most of the last ones where they swing. One usually is after some dose, so a real film may be impure. Growth doesn't count as self-limited where a longer dose of the precursor, or of a co-reactant with Al or Zn, was found to raise the deposit steeply, to several layers. All four functionals put every checked deposition from a halide, a carbonyl or RuO4 too far uphill, by about half of its enthalpy's mean size, so a lack of growth, or etching, may be false even where they agree. This model missed our pass mark against published processes (70% of each outcome right, and temperatures within 50 K, better than guessing their median and 75% in order). So did an earlier version, whose cases guided its changes. It ran at its own doses, on flat faces, and is fitted to no case, but wasn't built blind to any. Growth counted, self-limited or not, at any temperature that the paper tried, unless one foreign solid stayed favoured. The figures are rev-vdW-DF2's. Its new cases are too few for a pass. Of 6 processes that grew the metal, it grew it in 3, but all of those are just old cases with one more dose. In 6 that grew an oxide or a nitride, it grew no metal, but nothing else either. For 7 precursors, its temperatures of decomposition were a mean 219 K from the published ones (42% of the absolute temperature; +162 K with its sign), or 120 K (23%; +40 K) if their carbon can become graphite, against 85 K for guessing their median. Many of the published ones are only upper bounds, and one is disputed. On the old cases, which are no test of the changes, it grew the metal in 19 of the 24 that did (RPBE in 4, and rev-vdW-DF2 in 2 if every adsorbate crowds every other), and wrongly in 3 of the 11 that didn't. It was off by 78 K (16%; +58 K) in 18 lowest reported temperatures of growth, against 47 K for guessing, and by 267 K (50%; +255 K) in 8 of decomposition, or 126 K (24%; +37 K) with graphite, against 86 K. Temperatures outside 50 to 650 °C count as those ends, and without graphite 9 of the 15 precursors didn't decompose below 650 °C. Most of the processes that grew the metal burn the ligands of Ru, Rh or Ir, and none confirms the model's growth from a chloride, or of a silicide or an aluminide. The model also missed our pass mark on published processes for Co, Cu, Ni, Pt, W and four nitrides, with no silicide or aluminide among them. They were listed beforehand, but the model was then changed after runs on closely related cycles, and a few weren't calculated. In rev-vdW-DF2 it grew the metal in 13 of 15 that did (7 if every adsorbate crowds every other, and 4 in RPBE), though two of those were only a Cu precursor's own decomposition. The count stayed at 13 until more of nitrogen's steps were added, which made it 14, but that came after these results had been seen, so the gain is no test. It grew the metal in just 2 of 12 more that had been set aside as poorer tests. It grew a conducting nitride in 2 of 10 that did, and only from 450 °C. Of 28 that gave an oxide, another nitride or nothing, it wrongly grew the conductor in 11 (4 with that crowding), and nothing in 14. With O₂ or O₃ as the only co-reactant, all 12 processes of Co, Cu, Ni and W really gave oxides, but it gave the metal in 7. It was off by a mean 122 K (23% of the absolute temperature; +89 K with its sign) in 11 lowest reported temperatures of growth, most of all on the nitrides, against 79 K for guessing their median. In 11 temperatures of decomposition, many only bounds and none on Cu or Ni, it was off by 264 K (51%; +264 K), or 135 K (26%; +84 K) with graphite, against 66 K. Those figures count as 650 °C the 2 that didn't grow below that, and the 7 that didn't decompose (1 with graphite)."], "members": [{"member": "CoSi(100)", "note": "None up to 923 K in RPBE. Any metal from the precursor by itself grows at this compound face's rates, though it would soon cover the face, so such growth may be false. As the precursor lands, a ligand already lets go of much of its hold on the metal, so its binding includes that, and its first barriers aren't those of the whole molecule. Whether a search finds such a form is partly chance, and can make similar precursors' binding differ by over 2 eV. The precursor's carbon has no sink in the model's main runs, so any that stays shuts the face, and limits the growth by assumption. A lack of deposition by the precursor alone, or a window's upper end, is therefore no sign that it's stable. In the other limit, if its carbon can also become graphite with no barrier, which may be too easy, the precursor alone first goes on depositing at 525 °C in rev-vdW-DF2. Only bare C atoms and chains become graphite, so any other fragments can jam the face, and delay that by over 100 K.", "optB88-vdW": 473.0}, {"member": "CoSi₂(110)", "note": "None up to 923 K in RPBE. Perhaps lower in rev-vdW-DF2 and r²SCAN+rVV10. Any metal from the precursor by itself grows at this compound face's rates, though it would soon cover the face, so such growth may be false. The precursor's carbon has no sink in the model's main runs, so any that stays shuts the face, and limits the growth by assumption. A lack of deposition by the precursor alone, or a window's upper end, is therefore no sign that it's stable. In the other limit, if its carbon can also become graphite with no barrier, which may be too easy, the precursor alone first goes on depositing at 400 °C in rev-vdW-DF2. Only bare C atoms and chains become graphite, so any other fragments can jam the face, and delay that by over 100 K."}, {"member": "CoSi₂(111)", "note": "None up to 923 K in r²SCAN+rVV10 and RPBE. With shared crowding, 773 K. Any metal from the precursor by itself grows at this compound face's rates, though it would soon cover the face, so such growth may be false. As the precursor lands, a ligand already lets go of much of its hold on the metal, so its binding includes that, and its first barriers aren't those of the whole molecule. Whether a search finds such a form is partly chance, and can make similar precursors' binding differ by over 2 eV. The precursor's carbon has no sink in the model's main runs, so any that stays shuts the face, and limits the growth by assumption. A lack of deposition by the precursor alone, or a window's upper end, is therefore no sign that it's stable. In the other limit, if its carbon can also become graphite with no barrier, which may be too easy, the precursor alone first goes on depositing at 450 °C in rev-vdW-DF2. Only bare C atoms and chains become graphite, so any other fragments can jam the face, and delay that by over 100 K. Near or below the simulated amounts of Cl*, DFT's layers rebuild the face or react, so their saturation is unsure, and a real face may go on reacting.", "rev-vdW-DF2": 748.0, "optB88-vdW": 823.0}]}, {"quantity": "the lowest temperature at which the precursor by itself goes on depositing if its carbon can also become graphite with no barrier, in K", "methods_and_checks": ["Our own mean-field simulations of thermal ALD on one face of the film, every 25 °C from 50 to 650 °C, with rate constants from plane-wave DFT: rev-vdW-DF2's structures and vibrations, and each functional's single points. Doses are 10 Pa of the precursor for 2 s and 100 Pa of each co-reactant for 10 s. optB88-vdW is close kin to rev-vdW-DF2, and RPBE has no dispersion, which can give a molecule a false barrier to landing. The model has only the film's own surface and buries free carbon only where a quantity says so, so it can miss the decomposition that ends a real window. It assumes that by-products never return, so that an uphill cycle can run, that a dose of Si or B limits itself, and that just one layer of a compound film can react in a cycle, and mixes freely. It also assumes that H and a co-reactant's own species don't crowd the precursor's, though in DFT's layers they do. Many windows rest on that, so a note gives rev-vdW-DF2's value with shared crowding where it differs. Each cycle has its own list of steps, whose choice can change a carbon-bearing precursor's growth hundreds of times, and decide whether there is any. A full layer can jam, since a step's products need their whole size in it, which can give a false lack of growth. Growth counts as the film's where it's near its composition, the precursor doesn't go on depositing with its residues, and no one foreign solid stays favoured, with over one atom a nm² of its foreign elements on the face, through all the doses (in unlimited growth, the precursor's) of the last cycle, or of most of the last ones where they swing. One usually is after some dose, so a real film may be impure. Growth doesn't count as self-limited where a longer dose of the precursor, or of a co-reactant with Al or Zn, was found to raise the deposit steeply, to several layers. All four functionals put every checked deposition from a halide, a carbonyl or RuO4 too far uphill, by about half of its enthalpy's mean size, so a lack of growth, or etching, may be false even where they agree. This model missed our pass mark against published processes (70% of each outcome right, and temperatures within 50 K, better than guessing their median and 75% in order). So did an earlier version, whose cases guided its changes. It ran at its own doses, on flat faces, and is fitted to no case, but wasn't built blind to any. Growth counted, self-limited or not, at any temperature that the paper tried, unless one foreign solid stayed favoured. The figures are rev-vdW-DF2's. Its new cases are too few for a pass. Of 6 processes that grew the metal, it grew it in 3, but all of those are just old cases with one more dose. In 6 that grew an oxide or a nitride, it grew no metal, but nothing else either. For 7 precursors, its temperatures of decomposition were a mean 219 K from the published ones (42% of the absolute temperature; +162 K with its sign), or 120 K (23%; +40 K) if their carbon can become graphite, against 85 K for guessing their median. Many of the published ones are only upper bounds, and one is disputed. On the old cases, which are no test of the changes, it grew the metal in 19 of the 24 that did (RPBE in 4, and rev-vdW-DF2 in 2 if every adsorbate crowds every other), and wrongly in 3 of the 11 that didn't. It was off by 78 K (16%; +58 K) in 18 lowest reported temperatures of growth, against 47 K for guessing, and by 267 K (50%; +255 K) in 8 of decomposition, or 126 K (24%; +37 K) with graphite, against 86 K. Temperatures outside 50 to 650 °C count as those ends, and without graphite 9 of the 15 precursors didn't decompose below 650 °C. Most of the processes that grew the metal burn the ligands of Ru, Rh or Ir, and none confirms the model's growth from a chloride, or of a silicide or an aluminide. The model also missed our pass mark on published processes for Co, Cu, Ni, Pt, W and four nitrides, with no silicide or aluminide among them. They were listed beforehand, but the model was then changed after runs on closely related cycles, and a few weren't calculated. In rev-vdW-DF2 it grew the metal in 13 of 15 that did (7 if every adsorbate crowds every other, and 4 in RPBE), though two of those were only a Cu precursor's own decomposition. The count stayed at 13 until more of nitrogen's steps were added, which made it 14, but that came after these results had been seen, so the gain is no test. It grew the metal in just 2 of 12 more that had been set aside as poorer tests. It grew a conducting nitride in 2 of 10 that did, and only from 450 °C. Of 28 that gave an oxide, another nitride or nothing, it wrongly grew the conductor in 11 (4 with that crowding), and nothing in 14. With O₂ or O₃ as the only co-reactant, all 12 processes of Co, Cu, Ni and W really gave oxides, but it gave the metal in 7. It was off by a mean 122 K (23% of the absolute temperature; +89 K with its sign) in 11 lowest reported temperatures of growth, most of all on the nitrides, against 79 K for guessing their median. In 11 temperatures of decomposition, many only bounds and none on Cu or Ni, it was off by 264 K (51%; +264 K), or 135 K (26%; +84 K) with graphite, against 66 K. Those figures count as 650 °C the 2 that didn't grow below that, and the 7 that didn't decompose (1 with graphite)."], "members": [{"member": "CoSi(100)", "note": "Any metal from the precursor by itself grows at this compound face's rates, though it would soon cover the face, so such growth may be false. As the precursor lands, a ligand already lets go of much of its hold on the metal, so its binding includes that, and its first barriers aren't those of the whole molecule. Whether a search finds such a form is partly chance, and can make similar precursors' binding differ by over 2 eV. The precursor's carbon has no sink in the model's main runs, so any that stays shuts the face, and limits the growth by assumption. A lack of deposition by the precursor alone, or a window's upper end, is therefore no sign that it's stable. In the other limit, if its carbon can also become graphite with no barrier, which may be too easy, the precursor alone first goes on depositing at 525 °C in rev-vdW-DF2. Only bare C atoms and chains become graphite, so any other fragments can jam the face, and delay that by over 100 K.", "r²SCAN+rVV10": 773.0, "optB88-vdW": 823.0, "RPBE": 873.0}, {"member": "CoSi₂(110)", "note": "No temperature can be given in RPBE. With shared crowding, none. Any metal from the precursor by itself grows at this compound face's rates, though it would soon cover the face, so such growth may be false. The precursor's carbon has no sink in the model's main runs, so any that stays shuts the face, and limits the growth by assumption. A lack of deposition by the precursor alone, or a window's upper end, is therefore no sign that it's stable. In the other limit, if its carbon can also become graphite with no barrier, which may be too easy, the precursor alone first goes on depositing at 400 °C in rev-vdW-DF2. Only bare C atoms and chains become graphite, so any other fragments can jam the face, and delay that by over 100 K.", "rev-vdW-DF2": 673.0, "r²SCAN+rVV10": 773.0}, {"member": "CoSi₂(111)", "note": "Any metal from the precursor by itself grows at this compound face's rates, though it would soon cover the face, so such growth may be false. As the precursor lands, a ligand already lets go of much of its hold on the metal, so its binding includes that, and its first barriers aren't those of the whole molecule. Whether a search finds such a form is partly chance, and can make similar precursors' binding differ by over 2 eV. The precursor's carbon has no sink in the model's main runs, so any that stays shuts the face, and limits the growth by assumption. A lack of deposition by the precursor alone, or a window's upper end, is therefore no sign that it's stable. In the other limit, if its carbon can also become graphite with no barrier, which may be too easy, the precursor alone first goes on depositing at 450 °C in rev-vdW-DF2. Only bare C atoms and chains become graphite, so any other fragments can jam the face, and delay that by over 100 K. Near or below the simulated amounts of Cl*, DFT's layers rebuild the face or react, so their saturation is unsure, and a real face may go on reacting.", "rev-vdW-DF2": 723.0, "r²SCAN+rVV10": 748.0, "optB88-vdW": 773.0}]}, {"quantity": "the width of the film's window of self-limited growth up to 400 °C, in K (25 for each temperature in it)", "methods_and_checks": ["Our own mean-field simulations of thermal ALD on one face of the film, every 25 °C from 50 to 650 °C, with rate constants from plane-wave DFT: rev-vdW-DF2's structures and vibrations, and each functional's single points. Doses are 10 Pa of the precursor for 2 s and 100 Pa of each co-reactant for 10 s. optB88-vdW is close kin to rev-vdW-DF2, and RPBE has no dispersion, which can give a molecule a false barrier to landing. The model has only the film's own surface and buries free carbon only where a quantity says so, so it can miss the decomposition that ends a real window. It assumes that by-products never return, so that an uphill cycle can run, that a dose of Si or B limits itself, and that just one layer of a compound film can react in a cycle, and mixes freely. It also assumes that H and a co-reactant's own species don't crowd the precursor's, though in DFT's layers they do. Many windows rest on that, so a note gives rev-vdW-DF2's value with shared crowding where it differs. Each cycle has its own list of steps, whose choice can change a carbon-bearing precursor's growth hundreds of times, and decide whether there is any. A full layer can jam, since a step's products need their whole size in it, which can give a false lack of growth. Growth counts as the film's where it's near its composition, the precursor doesn't go on depositing with its residues, and no one foreign solid stays favoured, with over one atom a nm² of its foreign elements on the face, through all the doses (in unlimited growth, the precursor's) of the last cycle, or of most of the last ones where they swing. One usually is after some dose, so a real film may be impure. Growth doesn't count as self-limited where a longer dose of the precursor, or of a co-reactant with Al or Zn, was found to raise the deposit steeply, to several layers. All four functionals put every checked deposition from a halide, a carbonyl or RuO4 too far uphill, by about half of its enthalpy's mean size, so a lack of growth, or etching, may be false even where they agree. This model missed our pass mark against published processes (70% of each outcome right, and temperatures within 50 K, better than guessing their median and 75% in order). So did an earlier version, whose cases guided its changes. It ran at its own doses, on flat faces, and is fitted to no case, but wasn't built blind to any. Growth counted, self-limited or not, at any temperature that the paper tried, unless one foreign solid stayed favoured. The figures are rev-vdW-DF2's. Its new cases are too few for a pass. Of 6 processes that grew the metal, it grew it in 3, but all of those are just old cases with one more dose. In 6 that grew an oxide or a nitride, it grew no metal, but nothing else either. For 7 precursors, its temperatures of decomposition were a mean 219 K from the published ones (42% of the absolute temperature; +162 K with its sign), or 120 K (23%; +40 K) if their carbon can become graphite, against 85 K for guessing their median. Many of the published ones are only upper bounds, and one is disputed. On the old cases, which are no test of the changes, it grew the metal in 19 of the 24 that did (RPBE in 4, and rev-vdW-DF2 in 2 if every adsorbate crowds every other), and wrongly in 3 of the 11 that didn't. It was off by 78 K (16%; +58 K) in 18 lowest reported temperatures of growth, against 47 K for guessing, and by 267 K (50%; +255 K) in 8 of decomposition, or 126 K (24%; +37 K) with graphite, against 86 K. Temperatures outside 50 to 650 °C count as those ends, and without graphite 9 of the 15 precursors didn't decompose below 650 °C. Most of the processes that grew the metal burn the ligands of Ru, Rh or Ir, and none confirms the model's growth from a chloride, or of a silicide or an aluminide. The model also missed our pass mark on published processes for Co, Cu, Ni, Pt, W and four nitrides, with no silicide or aluminide among them. They were listed beforehand, but the model was then changed after runs on closely related cycles, and a few weren't calculated. In rev-vdW-DF2 it grew the metal in 13 of 15 that did (7 if every adsorbate crowds every other, and 4 in RPBE), though two of those were only a Cu precursor's own decomposition. The count stayed at 13 until more of nitrogen's steps were added, which made it 14, but that came after these results had been seen, so the gain is no test. It grew the metal in just 2 of 12 more that had been set aside as poorer tests. It grew a conducting nitride in 2 of 10 that did, and only from 450 °C. Of 28 that gave an oxide, another nitride or nothing, it wrongly grew the conductor in 11 (4 with that crowding), and nothing in 14. With O₂ or O₃ as the only co-reactant, all 12 processes of Co, Cu, Ni and W really gave oxides, but it gave the metal in 7. It was off by a mean 122 K (23% of the absolute temperature; +89 K with its sign) in 11 lowest reported temperatures of growth, most of all on the nitrides, against 79 K for guessing their median. In 11 temperatures of decomposition, many only bounds and none on Cu or Ni, it was off by 264 K (51%; +264 K), or 135 K (26%; +84 K) with graphite, against 66 K. Those figures count as 650 °C the 2 that didn't grow below that, and the 7 that didn't decompose (1 with graphite)."], "members": [{"member": "CoSi(100)", "note": "Any metal from the precursor by itself grows at this compound face's rates, though it would soon cover the face, so such growth may be false. As the precursor lands, a ligand already lets go of much of its hold on the metal, so its binding includes that, and its first barriers aren't those of the whole molecule. Whether a search finds such a form is partly chance, and can make similar precursors' binding differ by over 2 eV. The precursor's carbon has no sink in the model's main runs, so any that stays shuts the face, and limits the growth by assumption. A lack of deposition by the precursor alone, or a window's upper end, is therefore no sign that it's stable. In the other limit, if its carbon can also become graphite with no barrier, which may be too easy, the precursor alone first goes on depositing at 525 °C in rev-vdW-DF2. Only bare C atoms and chains become graphite, so any other fragments can jam the face, and delay that by over 100 K. In rev-vdW-DF2 at 250 to 400 °C a dose converts or removes nearly all of the main solid in the one layer within reach, so with a deeper reach it might go on.", "rev-vdW-DF2": 0.0, "r²SCAN+rVV10": 0.0, "optB88-vdW": 0.0, "RPBE": 0.0}, {"member": "CoSi₂(110)", "note": "With shared crowding, 50 K. Any metal from the precursor by itself grows at this compound face's rates, though it would soon cover the face, so such growth may be false. The precursor's carbon has no sink in the model's main runs, so any that stays shuts the face, and limits the growth by assumption. A lack of deposition by the precursor alone, or a window's upper end, is therefore no sign that it's stable. In the other limit, if its carbon can also become graphite with no barrier, which may be too easy, the precursor alone first goes on depositing at 400 °C in rev-vdW-DF2. Only bare C atoms and chains become graphite, so any other fragments can jam the face, and delay that by over 100 K. Growth counts as self-limited at 600 to 650 °C in optB88-vdW, though it's unlimited at a lower temperature. Only thresholds tell the two apart, so it may still rise in step with the dose. Near or below the simulated amounts of SiCl*, DFT's layers rebuild the face or react, so their saturation is unsure, and a real face may go on reacting.", "r²SCAN+rVV10": 0.0, "RPBE": 0.0}, {"member": "CoSi₂(111)", "note": "With shared crowding, 0 K. Any metal from the precursor by itself grows at this compound face's rates, though it would soon cover the face, so such growth may be false. As the precursor lands, a ligand already lets go of much of its hold on the metal, so its binding includes that, and its first barriers aren't those of the whole molecule. Whether a search finds such a form is partly chance, and can make similar precursors' binding differ by over 2 eV. The precursor's carbon has no sink in the model's main runs, so any that stays shuts the face, and limits the growth by assumption. A lack of deposition by the precursor alone, or a window's upper end, is therefore no sign that it's stable. In the other limit, if its carbon can also become graphite with no barrier, which may be too easy, the precursor alone first goes on depositing at 450 °C in rev-vdW-DF2. Only bare C atoms and chains become graphite, so any other fragments can jam the face, and delay that by over 100 K. In rev-vdW-DF2 at 350 to 400 °C a dose converts or removes nearly all of the main solid in the one layer within reach, so with a deeper reach it might go on. Near or below the simulated amounts of Cl*, DFT's layers rebuild the face or react, so their saturation is unsure, and a real face may go on reacting.", "rev-vdW-DF2": 75.0, "r²SCAN+rVV10": 0.0, "optB88-vdW": 75.0, "RPBE": 0.0}]}]}